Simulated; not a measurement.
{"formula": "Lu(TeO3)Br", "space_group": "Pnma", "property": "orbital make-up of the electronic states", "method": {"name": "r²SCAN, with Löwdin's projections of the states", "program": "our DFT code", "known_error": "In our tests on 61 crystals, our DFT code and VASP agreed within 0.05 eV on a centre and 1 point on a share nine times in ten, but another choice of orbitals often changes a share by 10 to 60% of itself, and typically moves a centre by 0.1 eV, or by 0.3 for an early metal's d and 0.7 for a metal's p."}, "notes": ["Our DFT code projects the states on free atoms' orbitals, made orthogonal by Löwdin's method, and our own script averages over energy, so counts and shares are approximate.", "A shell's centre is the mean energy of the middle 80% of its filled states, over all its element's atoms, and its marks are the means around their 10% and 90% points. Its count includes its share of the bonds, so a formally empty shell has one too.", "What a shell has below the lowest energy that is counted, as in the 2s bands of N, O and F, is left out, so its count can be short.", "Energies are from the valence-band top, and states are counted down to −12 eV, or −17 for Te 5s. A shell may have gaps between its marks, so its centre is a mean and needn't be a level. Weight in a distant band can pull a mark far out, and the centre too.", "The shares of the highest filled and the lowest empty state are means over any states that are degenerate with them. Those within 0.3 eV can differ, since a flatter band nearby can outweigh that state.", "The rest of the states lies in shells that aren't named, such as most elements' outer s, or in no orbital, as between the atoms. Most metals' empty p shells aren't projected on, so their neighbours' counts and shares take in part of that weight.", "The d shell of Lu is wide enough to take in part of the neighbours' states, so its weight in the filled states can be too high.", "r²SCAN puts Lu's filled 4f levels too high, so their centre is too shallow.", "These states are calculated without spin–orbit coupling, which would split Br 4p, Lu 4f and Te 5p.", "The remaining notes are on the crystal's structure and ground state.", "The gap in r²SCAN is typically 20 to 30% too narrow, by our tests."], "values": {"filled_shells": {"Lu 5d": {"electrons_per_atom": 1.2, "centre_eV": -2.68, "lower_mark_eV": -5.2, "upper_mark_eV": -0.9}, "Lu 4f": {"electrons_per_atom": 14.0, "centre_eV": -2.11, "lower_mark_eV": -2.4, "upper_mark_eV": -1.6}, "Te 5s": {"electrons_per_atom": 1.3, "centre_eV": -7.89, "lower_mark_eV": -9.6, "upper_mark_eV": -0.8}, "Te 5p": {"electrons_per_atom": 1.9, "centre_eV": -3.98, "lower_mark_eV": -5.0, "upper_mark_eV": -1.1}, "Br 4p": {"electrons_per_atom": 5.5, "centre_eV": -0.97, "lower_mark_eV": -2.4, "upper_mark_eV": -0.2}, "O 2p": {"electrons_per_atom": 5.0, "centre_eV": -2.47, "lower_mark_eV": -5.2, "upper_mark_eV": -0.7}}, "shares_within_0.3_eV_of_the_valence_band_top_percent": {"Br 4p": 54, "O 2p": 29, "Te 5s": 6, "Te 5p": 5, "Lu 4f": 2, "Lu 5d": 2, "the rest": 2}, "shares_within_0.3_eV_of_the_conduction_band_bottom_percent": {"Te 5p": 59, "O 2p": 19, "Lu 5d": 6, "Br 4p": 1, "the rest": 14}, "shares_of_the_highest_filled_state_percent": {"Br 4p": 53, "O 2p": 30, "Te 5s": 7, "Te 5p": 5, "Lu 4f": 2, "Lu 5d": 1, "the rest": 1}, "shares_of_the_lowest_empty_state_percent": {"Te 5p": 59, "O 2p": 19, "Lu 5d": 7, "the rest": 15}}, "structure": {"cell": {"a": 7.509, "b": 6.811, "c": 9.184}, "sites": [["Lu", "4c", 0.0919, 0.25, 0.0255], ["Te", "4c", 0.1919, 0.25, 0.6333], ["Br", "4c", 0.4367, 0.25, 0.1845], ["O", "4c", 0.2449, 0.25, 0.8304], ["O", "8d", 0.1369, 0.5651, 0.0693]], "relaxed_in": "r²SCAN", "starting_structure": "a guess, made by putting other elements into another crystal's structure, and relaxing or resizing it with learned potentials"}, "ground_state": {"method": "r²SCAN", "program": "our DFT code", "energy_above_hull_meV_per_atom": 0, "magnetic_order": "none"}, "run_times": {"this_property": ["Our DFT code, r²SCAN single point with density of states (24 atoms, 48 k-points, 384-point k-mesh for the density of states): 2.4 min on 16 vCPUs (Intel Xeon)."]}}